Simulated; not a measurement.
{"material": "F-43m ZnTe(110) on Pbca PdSe₂(001)", "family": "junctions of semiconductors and insulators", "design": {"substrate": "PdSe2", "film": "ZnTe", "fit": 1}, "method": "One abrupt interface between two stoichiometric slabs in vacuum, at 0 K, with the film strained to the substrate. Indices are on the axes of each space group's standard setting. Each crystal was relaxed beforehand in r²SCAN+rVV10 in VASP. The learned potential PET-MAD ranked its faces and endings, and with D3 chose the arrangement, and but for magnetic metals and some other magnets set the film's thinning and inner displacements and each slab's far face, which DFT holds as they are. r²SCAN+rVV10 in our DFT code (PAW, 480 eV, dipole correction) relaxed up to 6 Å on each side of the interface, and the same atoms of each slab alone, for up to three pairs of endings. The values are those of the pair with the highest work of separation less the cost of its two cuts, which is the potential's less what the bare slabs gain in DFT. Band edges are those of the unstrained bulk crystals in HSE06, plus any spin–orbit shift, lined up by the atoms' potentials in each slab's middle, and followed to the interface along any field there. The spin–orbit shifts of PdSe₂ are HSE06's own, on that build. They're how far the whole zone's edges move, against the mean potential, when the coupling is turned on. The spin–orbit shifts of ZnTe are from r²SCAN in VASP.", "check_against_measurements": {"summary": "The valence offsets were compared with published measurements on 103 pairs, whatever face was measured, and the conduction offsets on 40, many of them derived from measured gaps. They were 0.91 and 0.93 eV off (root mean square). Half of the valence offsets were within 0.38 eV, but 19 missed by over 1 eV, and the worst by 3.9 eV. Sorted afterwards, those with a face that is said to be made neutral by a partly filled plane, or with a warning of a field, did no better than predicting no change, and those with a gap of over 6 eV were about 1.2 eV off. The work and the dipole are unchecked. About a fifth of the library was added after this comparison: most of its magnets, ordered alloys and semimetals, every crystal of over 24 atoms, and those with Pr, Nd or a noble gas.", "properties": {"valence offset": {"bar": "missed, with a mean error in a change of 0.92 eV, against a bar of 0.35 and 1.76 for predicting no change", "least_change_taken_as_resolved": "0.95 eV"}, "conduction offset": {"bar": "missed, with a mean error in a change of 0.70 eV, against a bar of 0.35 and 1.42 for predicting no change", "least_change_taken_as_resolved": "0.95 eV"}}}, "known_limit": "Our DFT code often warns that a k-mesh, which is shifted off Γ, lacks the crystal's symmetry. For 107 bulk crystals with that warning, the HSE06 gaps were within 0.1 eV of VASP's. Its effect on the slabs is untested.", "warnings": ["Nothing tests how far the two crystals would react in time, or whether this interface could be grown. Other faces, endings or oxygen contents can give very different values."], "caution": "Some of these results are doubtful; see the notes after them.", "substrate": {"formula": "PdSe2", "space_group": "Pbca", "lattice_lengths_A": [5.777, 5.901, 7.745], "face": "(001)", "cells_in_the_ending": 1, "outer_planes_before_relaxing": "Se₂, Pd₂ at 0.7 Å, Se₂ at 1.4 Å", "on_the_relaxed_bare_face": "each element's outermost atom lies at a depth of 0.0 Å for Se and 0.8 Å for Pd", "hse06_gap_eV": 0.6, "r2scan_rvv10_gap_without_spin_orbit_coupling_eV": 0.07, "spin_orbit_coupling_included": true, "bare_ionisation_energy_eV": 5.09, "bare_electron_affinity_eV": 4.49}, "film": {"formula": "ZnTe", "space_group": "F-43m", "lattice_lengths_A": [6.085, 6.085, 6.085], "face": "(110)", "cells_in_the_ending": 1, "outer_planes_before_relaxing": "ZnTe, ZnTe at 2.2 Å", "on_the_relaxed_bare_face": "each element's outermost atom lies at a depth of 0.0 Å for Te and 0.7 Å for Zn", "note": "The lattice lengths are the unstrained crystal's, and the bare levels the strained film's.", "hse06_gap_eV": 2.03, "r2scan_rvv10_gap_without_spin_orbit_coupling_eV": 1.83, "spin_orbit_coupling_included": true, "bare_ionisation_energy_eV": 5.36, "bare_electron_affinity_eV": 3.33}, "fit": "4 cells of ZnTe(110) on 3 of PdSe₂(001), with [001] along [010], in 102.3 Å² and 180 atoms; the film is strained by +0.7% and −3.0% in the plane and +1.3% along its normal", "values": {"valence_offset_eV": -0.42, "conduction_offset_eV": 1.02, "work_of_separation_J_per_m2": 0.23, "shortest_distance_across_A": 3.41, "interface_dipole_eV": -0.14, "alignment": "straddling (type I), with the lower conduction edge in PdSe₂ and the higher valence edge in PdSe₂"}, "standard_errors": {}, "definitions": {"valence_offset_eV": "The film's valence edge less the substrate's.", "conduction_offset_eV": "The film's conduction edge less the substrate's.", "work_of_separation_J_per_m2": "The energy to part the interface into two relaxed slabs, with the film still strained.", "shortest_distance_across_A": "The shortest distance between an atom of the substrate and one of the film.", "interface_dipole_eV": "How far joining raises the film's levels against the substrate's, from where a common vacuum level puts them."}, "search": ["the learned potential PET-MAD, with D3's dispersion, relaxed 32 placings, and has a work of separation of 0.24 J/m² for this one", "PdSe₂ ends, before relaxing and in one cell of its face, in Se₂, Pd₂ at 0.7 Å, Se₂ at 1.4 Å", "ZnTe ends, before relaxing and in one cell of its face, in ZnTe, ZnTe at 2.2 Å"], "other_endings": [], "bonding": "shortest distance across 3.41 Å (Te–Se, the film's atom first); contacts within 1.17 times their covalent radii and 0.7 Å of both atoms' shortest: none", "structure": {"cell_A": [[0.0, 5.901, 0.0], [-17.33, 0.0, 0.0], [0.0, 0.0, 56.0]], "symbols": "Se Se Pd Pd Se Se Se Se Pd Pd Se Se Se Se Pd Pd Se Se Se Se Pd Pd Se Se Se Se Pd Pd Se Se Se Se Pd Pd Se Se Se Se Pd Pd Se Se Se Se Pd Pd Se Se Se Se Pd Pd Se Se Se Se Pd Pd Se Se Se Se Pd Pd Se Se Se Se Pd Pd Se Se Se Se Pd Pd Se Se Se Se Pd Pd Se Se Se Se Pd Pd Se Se Se Se Pd Pd Se Se Se Se Pd Pd Se Se Se Se Pd Pd Se Se Zn Te Zn Te Zn Te Zn Te Zn Te Zn Te Zn Te Zn Te Zn Te Zn Te Zn Te Zn Te Zn Te Zn Te Zn Te Zn Te Zn Te Zn Te Zn Te Zn Te Zn Te Zn Te Zn Te Zn Te Zn Te Zn Te Zn Te Zn Te Zn Te Zn Te Zn Te Zn Te Zn Te Zn Te Zn Te Zn Te", "substrate_atoms": 108, "positions_from_the_learned_potential_A": [[-6.41, 5.23, 7.25], [-8.03, 2.28, 7.25], [-8.64, 0.04, 8.03], [-11.58, 2.99, 8.04], [-10.91, 0.72, 8.69], [-9.3, 3.67, 8.69], [-8.02, 0.69, 11.06], [-6.42, 3.64, 11.06], [-11.55, 0.0, 11.76], [-8.67, 2.95, 11.76], [-9.31, 5.2, 12.49], [-10.91, 2.25, 12.49], [-6.42, 5.2, 14.92], [-8.02, 2.25, 14.92], [-8.67, 0.0, 15.64], [-11.55, 2.95, 15.64], [-10.91, 0.7, 16.36], [-9.31, 3.65, 16.36], [-8.02, 0.7, 18.79], [-6.42, 3.65, 18.79], [-11.55, 0.0, 19.51], [-8.67, 2.95, 19.51], [-9.31, 5.2, 20.23], [-10.91, 2.25, 20.23], [-6.42, 5.2, 22.66], [-8.02, 2.25, 22.66], [-8.67, 0.0, 23.38], [-11.55, 2.95, 23.38], [-10.91, 0.69, 24.08], [-9.31, 3.64, 24.09], [-8.04, 0.7, 26.45], [-6.43, 3.64, 26.47], [-11.53, 0.01, 27.06], [-8.7, 2.97, 27.14], [-9.32, 5.23, 27.91], [-10.93, 2.23, 27.85], [-0.63, 5.23, 7.25], [-2.25, 2.28, 7.25], [-2.86, 0.04, 8.03], [-5.8, 2.99, 8.04], [-5.13, 0.72, 8.69], [-3.52, 3.67, 8.69], [-2.25, 0.69, 11.06], [-0.64, 3.64, 11.06], [-5.78, 0.0, 11.76], [-2.89, 2.95, 11.76], [-3.53, 5.2, 12.49], [-5.13, 2.25, 12.49], [-0.65, 5.2, 14.92], [-2.24, 2.25, 14.92], [-2.89, 0.0, 15.64], [-5.78, 2.95, 15.64], [-5.13, 0.7, 16.36], [-3.53, 3.65, 16.36], [-2.24, 0.7, 18.79], [-0.65, 3.65, 18.79], [-5.78, 0.0, 19.51], [-2.89, 2.95, 19.51], [-3.53, 5.2, 20.23], [-5.13, 2.25, 20.23], [-0.65, 5.2, 22.66], [-2.24, 2.25, 22.66], [-2.89, 0.0, 23.38], [-5.78, 2.95, 23.38], [-5.13, 0.69, 24.09], [-3.53, 3.64, 24.09], [-2.23, 0.71, 26.45], [-0.63, 3.65, 26.5], [-5.76, 0.02, 27.08], [-2.9, 2.97, 27.11], [-3.55, 5.23, 27.85], [-5.12, 2.24, 27.87], [-12.19, 5.23, 7.25], [-13.8, 2.28, 7.25], [-14.41, 0.04, 8.03], [-0.02, 2.99, 8.04], [-16.69, 0.72, 8.69], [-15.08, 3.67, 8.69], [-13.8, 0.69, 11.06], [-12.2, 3.64, 11.06], [0.0, 0.0, 11.76], [-14.44, 2.95, 11.76], [-15.09, 5.2, 12.49], [-16.68, 2.25, 12.49], [-12.2, 5.2, 14.92], [-13.8, 2.25, 14.92], [-14.44, 0.0, 15.64], [0.0, 2.95, 15.64], [-16.68, 0.7, 16.36], [-15.09, 3.65, 16.36], [-13.8, 0.7, 18.79], [-12.2, 3.65, 18.79], [0.0, 0.0, 19.51], [-14.44, 2.95, 19.51], [-15.09, 5.2, 20.23], [-16.68, 2.25, 20.23], [-12.2, 5.2, 22.66], [-13.8, 2.25, 22.66], [-14.44, 0.0, 23.38], [0.0, 2.95, 23.38], [-16.69, 0.69, 24.09], [-15.09, 3.64, 24.09], [-13.79, 0.72, 26.35], [-12.19, 3.64, 26.42], [-17.29, 0.02, 27.13], [-14.46, 2.97, 27.08], [-15.03, 5.24, 27.84], [-16.66, 2.25, 27.91], [-4.36, 2.89, 48.02], [-6.53, 4.08, 48.75], [-6.53, 5.35, 46.45], [-4.36, 0.95, 46.33], [-4.36, 2.43, 44.16], [-6.52, 3.92, 44.21], [-6.52, 5.37, 42.01], [-4.36, 0.95, 42.01], [-4.36, 2.42, 39.83], [-6.52, 3.9, 39.83], [-6.52, 5.37, 37.65], [-4.36, 0.95, 37.65], [-4.37, 2.42, 35.48], [-6.52, 3.94, 35.44], [-6.53, 5.36, 33.19], [-4.36, 0.95, 33.29], [-4.38, 2.86, 31.54], [-6.53, 4.12, 30.88], [-8.7, 2.89, 48.02], [-10.86, 4.08, 48.75], [-10.86, 5.35, 46.45], [-8.69, 0.95, 46.33], [-8.69, 2.43, 44.16], [-10.86, 3.92, 44.21], [-10.86, 5.37, 42.01], [-8.69, 0.95, 42.01], [-8.69, 2.42, 39.83], [-10.86, 3.9, 39.83], [-10.86, 5.37, 37.65], [-8.69, 0.95, 37.65], [-8.68, 2.44, 35.51], [-10.85, 3.92, 35.47], [-10.83, 5.38, 33.26], [-8.68, 0.99, 33.31], [-8.69, 2.9, 31.58], [-10.88, 4.12, 30.97], [-13.03, 2.89, 48.02], [-15.19, 4.08, 48.75], [-15.19, 5.35, 46.45], [-13.03, 0.95, 46.33], [-13.02, 2.43, 44.16], [-15.19, 3.92, 44.21], [-15.19, 5.37, 42.01], [-13.02, 0.95, 42.01], [-13.02, 2.42, 39.83], [-15.19, 3.9, 39.83], [-15.19, 5.37, 37.65], [-13.02, 0.95, 37.65], [-13.01, 2.44, 35.52], [-15.19, 3.9, 35.49], [-15.19, 5.34, 33.28], [-13.02, 0.94, 33.36], [-13.01, 2.86, 31.65], [-15.21, 4.02, 31.02], [-0.03, 2.89, 48.02], [-2.19, 4.08, 48.75], [-2.19, 5.35, 46.45], [-0.03, 0.95, 46.33], [-0.02, 2.43, 44.16], [-2.19, 3.92, 44.21], [-2.19, 5.37, 42.01], [-0.03, 0.95, 42.01], [-0.03, 2.42, 39.83], [-2.19, 3.9, 39.83], [-2.19, 5.37, 37.65], [-0.03, 0.95, 37.65], [-0.04, 2.43, 35.5], [-2.21, 3.91, 35.46], [-2.21, 5.31, 33.2], [-0.04, 0.89, 33.36], [-0.04, 2.78, 31.63], [-2.16, 4.01, 30.91]], "relaxed_positions_A": [[-6.41, 5.23, 7.25], [-8.03, 2.28, 7.25], [-8.64, 0.04, 8.03], [-11.58, 2.99, 8.04], [-10.91, 0.72, 8.69], [-9.3, 3.67, 8.69], [-8.02, 0.69, 11.06], [-6.42, 3.64, 11.06], [-11.55, 0.0, 11.76], [-8.67, 2.95, 11.76], [-9.31, 5.2, 12.49], [-10.91, 2.25, 12.49], [-6.42, 5.2, 14.92], [-8.02, 2.25, 14.92], [-8.67, 0.0, 15.64], [-11.55, 2.95, 15.64], [-10.91, 0.7, 16.36], [-9.31, 3.65, 16.36], [-8.02, 0.7, 18.79], [-6.42, 3.65, 18.79], [-11.55, 0.0, 19.51], [-8.67, 2.95, 19.51], [-9.31, 5.2, 20.23], [-10.91, 2.25, 20.23], [-6.42, 5.2, 22.66], [-8.02, 2.25, 22.66], [-8.67, 0.0, 23.38], [-11.55, 2.95, 23.38], [-10.9, 0.7, 24.09], [-9.31, 3.65, 24.09], [-8.04, 0.72, 26.47], [-6.44, 3.66, 26.49], [-11.54, 0.01, 27.09], [-8.7, 2.98, 27.18], [-9.33, 5.23, 27.94], [-10.93, 2.23, 27.88], [-0.63, 5.23, 7.25], [-2.25, 2.28, 7.25], [-2.86, 0.04, 8.03], [-5.8, 2.99, 8.04], [-5.13, 0.72, 8.69], [-3.52, 3.67, 8.69], [-2.25, 0.69, 11.06], [-0.64, 3.64, 11.06], [-5.78, 0.0, 11.76], [-2.89, 2.95, 11.76], [-3.53, 5.2, 12.49], [-5.13, 2.25, 12.49], [-0.65, 5.2, 14.92], [-2.24, 2.25, 14.92], [-2.89, 0.0, 15.64], [-5.78, 2.95, 15.64], [-5.13, 0.7, 16.36], [-3.53, 3.65, 16.36], [-2.24, 0.7, 18.79], [-0.65, 3.65, 18.79], [-5.78, 0.0, 19.51], [-2.89, 2.95, 19.51], [-3.53, 5.2, 20.23], [-5.13, 2.25, 20.23], [-0.65, 5.2, 22.66], [-2.24, 2.25, 22.66], [-2.89, 0.0, 23.38], [-5.78, 2.95, 23.38], [-5.13, 0.7, 24.1], [-3.53, 3.65, 24.1], [-2.22, 0.73, 26.48], [-0.63, 3.67, 26.52], [-5.77, 0.02, 27.1], [-2.9, 2.98, 27.14], [-3.57, 5.23, 27.86], [-5.11, 2.24, 27.88], [-12.19, 5.23, 7.25], [-13.8, 2.28, 7.25], [-14.41, 0.04, 8.03], [-0.02, 2.99, 8.04], [-16.69, 0.72, 8.69], [-15.08, 3.67, 8.69], [-13.8, 0.69, 11.06], [-12.2, 3.64, 11.06], [0.0, 0.0, 11.76], [-14.44, 2.95, 11.76], [-15.09, 5.2, 12.49], [-16.68, 2.25, 12.49], [-12.2, 5.2, 14.92], [-13.8, 2.25, 14.92], [-14.44, 0.0, 15.64], [0.0, 2.95, 15.64], [-16.68, 0.7, 16.36], [-15.09, 3.65, 16.36], [-13.8, 0.7, 18.79], [-12.2, 3.65, 18.79], [0.0, 0.0, 19.51], [-14.44, 2.95, 19.51], [-15.09, 5.2, 20.23], [-16.68, 2.25, 20.23], [-12.2, 5.2, 22.66], [-13.8, 2.25, 22.66], [-14.44, 0.0, 23.38], [0.0, 2.95, 23.38], [-16.69, 0.7, 24.09], [-15.09, 3.65, 24.1], [-13.78, 0.74, 26.37], [-12.19, 3.66, 26.44], [-17.29, 0.03, 27.18], [-14.45, 2.98, 27.11], [-15.03, 5.25, 27.87], [-16.66, 2.25, 27.94], [-4.37, 2.89, 48.04], [-6.53, 4.08, 48.77], [-6.53, 5.35, 46.47], [-4.36, 0.95, 46.35], [-4.36, 2.43, 44.18], [-6.53, 3.92, 44.23], [-6.53, 5.37, 42.03], [-4.36, 0.95, 42.03], [-4.36, 2.42, 39.85], [-6.53, 3.9, 39.85], [-6.53, 5.37, 37.67], [-4.36, 0.95, 37.67], [-4.37, 2.41, 35.5], [-6.52, 3.94, 35.45], [-6.53, 5.35, 33.19], [-4.36, 0.95, 33.3], [-4.39, 2.86, 31.56], [-6.54, 4.12, 30.88], [-8.7, 2.89, 48.04], [-10.86, 4.08, 48.77], [-10.86, 5.35, 46.47], [-8.7, 0.95, 46.35], [-8.69, 2.43, 44.18], [-10.86, 3.92, 44.23], [-10.86, 5.37, 42.03], [-8.69, 0.95, 42.03], [-8.69, 2.42, 39.85], [-10.86, 3.9, 39.85], [-10.86, 5.37, 37.67], [-8.69, 0.95, 37.67], [-8.68, 2.44, 35.52], [-10.85, 3.92, 35.48], [-10.84, 5.38, 33.26], [-8.68, 0.99, 33.33], [-8.69, 2.9, 31.6], [-10.88, 4.11, 30.98], [-13.03, 2.89, 48.04], [-15.19, 4.08, 48.77], [-15.19, 5.35, 46.47], [-13.03, 0.95, 46.35], [-13.02, 2.43, 44.18], [-15.19, 3.92, 44.23], [-15.19, 5.37, 42.03], [-13.03, 0.95, 42.03], [-13.03, 2.42, 39.85], [-15.19, 3.9, 39.85], [-15.19, 5.37, 37.67], [-13.03, 0.95, 37.67], [-13.02, 2.44, 35.53], [-15.2, 3.9, 35.5], [-15.19, 5.33, 33.28], [-13.02, 0.93, 33.38], [-13.0, 2.84, 31.67], [-15.21, 4.0, 31.04], [-0.03, 2.89, 48.04], [-2.2, 4.08, 48.77], [-2.2, 5.35, 46.47], [-0.03, 0.95, 46.35], [-0.03, 2.43, 44.18], [-2.19, 3.92, 44.23], [-2.19, 5.37, 42.03], [-0.03, 0.95, 42.03], [-0.03, 2.42, 39.85], [-2.19, 3.9, 39.85], [-2.19, 5.37, 37.67], [-0.03, 0.95, 37.67], [-0.05, 2.43, 35.51], [-2.21, 3.91, 35.47], [-2.21, 5.29, 33.2], [-0.04, 0.88, 33.38], [-0.04, 2.76, 31.64], [-2.16, 4.0, 30.92]], "largest_force_eV_per_A": 0.027}, "notes_on_the_results": {"warnings": ["The comparison with measurements had no search of the whole zone, and took every spin–orbit shift from r²SCAN, so it doesn't test how the edges of PdSe₂ are found here."]}, "run_times": ["structure search with the learned potential PET-MAD and D3 (180 atoms): 202 s on 16 vCPUs (AMD EPYC).", "r²SCAN+rVV10 potentials and edges of a bulk crystal in our DFT code, 2 runs (2 to 12 atoms): 4 to 7 s each on 16 vCPUs (AMD EPYC).", "HSE06 band edges of a bulk crystal in our DFT code, 2 runs (2 to 12 atoms): 19 to 26 s each on 16 vCPUs (AMD EPYC, Intel Xeon).", "r²SCAN+rVV10 relaxation of a slab in our DFT code, 3 runs (72 to 180 atoms): 230 to 1,074 s each on 16 vCPUs (Intel Xeon).", "r²SCAN+rVV10 single point of a slab in our DFT code, 3 runs (72 to 180 atoms): 103 to 577 s each on 16 vCPUs (Intel Xeon).", "HSE06 band edges of PdSe₂, at listed points and over the zone, in our DFT code (12 atoms): 21 s on 16 vCPUs (AMD EPYC).", "HSE06 band edges of PdSe₂ over the zone, without and with spin–orbit coupling, each started from r²SCAN, in our DFT code (12 atoms): 339 s on 16 vCPUs (Intel Xeon).", "HSE06 band edges of ZnTe, at listed points and over the zone, in our DFT code (2 atoms): 11 s on 16 vCPUs (Intel Xeon)."]}